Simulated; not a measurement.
{"property": "segregation of a dopant, solute or vacancy to a planar fault", "host": "Ta", "host_structure": "bcc", "fault": "top of the slip by 1/2[1 -1 1] on (1 1 0)", "guest": "Be on a site of Ta", "series": ["Guests on sites of Ta at the top of the slip by 1/2[1 -1 1] on (1 1 0) in bcc Ta"], "definition": "A segregation energy is that of the cell with the guest at a site, less that with it at the reference, 10.6 Å from the fault's middle. A negative one means that the fault binds the guest. The crystal has slipped by 0.50 of the vector, where its energy is highest, so a negative one lowers the barrier to slip.", "method": "r²SCAN, with plane waves and PAW, in a fixed periodic cell of 108 sites, in which the faults lie 21 Å apart and the guest 9.3 Å from its images. The learned potential PET-MAD, which knows no charge, relaxed 15 starts, with the guest or its neighbours pushed off each site. r²SCAN relaxed every atom, from each ideal site, keeping each start's symmetry, with each atomic plane's centre held sideways. The plane waves faded out smoothly about a cutoff of 330 eV, with Gaussian smearing of 0.2 eV, and energies are taken to zero width. It was relaxed on 4×3×1 k-points, and its energy is on 7×6×2 (generalised). The DFT code's search for lower electronic states ran on each final structure, on the coarser mesh, and included magnetic ones. PBEsol and RPBE repeated the main sites as single points on r²SCAN's structures, at 300 and 300 eV. The structures were scaled by 0.993 for PBEsol and 1.010 for RPBE, which brings the pure host to that functional's own volume. There is no spin–orbit coupling, and no vibration or temperature. Neighbours are listed out to 3.49 Å, or to 1.22 times the nearest one's distance if that is more.", "known_errors": "These segregation energies haven't been checked against measurements. Wider or longer cells, or denser k-meshes, moved the energies of ten substitutional solutes in nonmagnetic elemental metals by 0.005 eV (5%) on average, and at most by 0.02. Larger cells weren't tried in compounds. A search with three times the starts and no symmetry changed one of 13 cases drawn at random, none of them an interstitial, by over 0.01 eV. That was Ni in TiN, by 0.06, which can leave its site in several directions. A metal's expansion is an estimate, corrected by the finer mesh's stress and a guessed stiffness, and can differ by 0.05 Å from its relaxed structure's.", "segregation_energy_on_the_site_nearest_the_fault's_middle_eV": {"r2SCAN": -0.262, "PBEsol": -0.223, "RPBE": -0.23}, "agreement": "The methods agree on the sign. They span 0.039, or 16% of their mean size.", "sites": [{"height_ang": -1.24, "segregation_energy_eV": {"r2SCAN": -0.262, "PBEsol": -0.223, "RPBE": -0.23}, "r2SCAN": {"without_the_guest": {"neighbours_ang": "6 Ta at 2.863, 2 Ta at 2.870, 2 Ta at 3.305, 2 Ta at 3.312", "bader_charge_e": -0.02}, "neighbours_ang": "1 Ta at 2.645, 1 Ta at 2.665, 1 Ta at 2.717, 1 Ta at 2.727, 1 Ta at 2.813, 1 Ta at 2.825, 1 Ta at 2.884, 1 Ta at 2.893, 1 Ta at 3.167, 1 Ta at 3.187, 1 Ta at 3.338, 1 Ta at 3.367", "move_off_the_site_ang": 0.19, "bader_charge_e": 0.07, "segregation_on_the_coarser_mesh_eV": -0.245}}, {"height_ang": -3.59, "segregation_energy_eV": {"r2SCAN": 0.011, "PBEsol": 0.012, "RPBE": 0.007}, "r2SCAN": {"without_the_guest": {"neighbours_ang": "2 Ta at 2.848, 4 Ta at 2.862, 2 Ta at 2.870, 2 Ta at 3.292, 2 Ta at 3.305, 2 Ta at 3.312", "bader_charge_e": 0.02}, "neighbours_ang": "1 Ta at 2.785, 1 Ta at 2.790, 1 Ta at 2.801, 2 Ta at 2.812, 1 Ta at 2.816, 2 Ta at 2.836, 1 Ta at 3.281, 1 Ta at 3.290, 1 Ta at 3.303, 1 Ta at 3.319, 1 Ta at 3.341, 1 Ta at 3.348", "move_off_the_site_ang": 0.03, "bader_charge_e": 0.09, "segregation_on_the_coarser_mesh_eV": 0.016}}, {"height_ang": -5.91, "segregation_energy_eV": {"r2SCAN": 0.021}, "r2SCAN": {"without_the_guest": {"neighbours_ang": "2 Ta at 2.848, 4 Ta at 2.862, 2 Ta at 2.867, 2 Ta at 3.292, 4 Ta at 3.307", "bader_charge_e": 0.01}, "neighbours_ang": "2 Ta at 2.793, 3 Ta at 2.802, 2 Ta at 2.805, 1 Ta at 2.815, 2 Ta at 3.307, 2 Ta at 3.313, 1 Ta at 3.323, 1 Ta at 3.332", "move_off_the_site_ang": 0.01, "bader_charge_e": 0.07, "segregation_on_the_coarser_mesh_eV": 0.035}}, {"height_ang": -8.25, "segregation_energy_eV": {"r2SCAN": -0.003}, "r2SCAN": {"without_the_guest": {"neighbours_ang": "6 Ta at 2.862, 2 Ta at 2.867, 6 Ta at 3.306", "bader_charge_e": 0.0}, "neighbours_ang": "3 Ta at 2.802, 2 Ta at 2.805, 3 Ta at 2.812, 2 Ta at 3.308, 3 Ta at 3.327, 1 Ta at 3.335", "move_off_the_site_ang": 0.02, "bader_charge_e": 0.06, "segregation_on_the_coarser_mesh_eV": 0.011}}, {"height_ang": -10.59, "role": "the reference", "stands_at_eV": 0.0, "r2SCAN": {"without_the_guest": {"neighbours_ang": "8 Ta at 2.862, 6 Ta at 3.305", "bader_charge_e": 0.0}, "neighbours_ang": "6 Ta at 2.804, 2 Ta at 2.809, 6 Ta at 3.320", "move_off_the_site_ang": 0.0, "bader_charge_e": 0.06}}], "change_in_the_fault's_energy_for_each_percent_of_those_sites_mJ_per_m2": {"about": "It's an estimate for dilute guests spread at random, with no segregation. One part sums the energies on the 6 atomic planes of Ta nearest the fault, and is uncertain by about 0.6, from the reference alone. The other is from the fault's own stress, as each per cent changes the lattice by −0.12%, taken as alike along all axes.", "r2SCAN": -10.9, "its_parts": {"from_the_sites": -9.5, "from_the_lattice": -1.4}}, "relaxation_volume_at_the_reference_from_the_cell's_pressure_r2SCAN_ang3": -6.6, "clean_fault_r2SCAN": {"energy_mJ_per_m2": 765, "expansion_along_the_normal_ang": 0.14, "volume_for_each_site_ang3": 18.17}, "perfect_crystal_r2SCAN": {"space_group": "Im-3m (229)", "unstrained_cell_to_which_the_indices_refer": {"a_ang": 3.305, "b_ang": 3.305, "c_ang": 3.305, "alpha": 90.0, "beta": 90.0, "gamma": 90.0}, "bulk_modulus_at_fixed_shape_and_sites_GPa": 200}, "structures_r2SCAN": {"about": "The atoms are those nearest the guest, in Å from it, with z along the fault's normal.", "cell_ang": [[7.633, -5.397, 0.0], [1.908, 10.794, 0.0], [-1.431, 0.0, 21.175]], "at_a_height_of_-1.24_ang": ["Be 0.000 0.000 0.000", "Ta 0.887 -2.483 0.211", "Ta -0.892 2.502 0.211", "Ta -0.973 -1.332 -2.159", "Ta 0.967 1.363 -2.156", "Ta 2.809 0.041 0.151", "Ta -2.821 -0.007 0.144", "Ta 1.364 0.050 2.541", "Ta -1.384 -0.014 2.540", "Ta 1.893 -1.333 -2.161", "Ta -1.902 1.365 -2.163", "Ta -1.938 -2.710 0.209", "Ta 1.929 2.752 0.209", "Ta -0.489 -2.770 2.690", "Ta 0.482 2.794 2.694", "Ta 2.360 -2.675 2.645", "Ta -2.368 2.718 2.644", "Ta -0.004 0.015 -4.483", "Ta -0.014 -4.016 -2.125", "Ta 0.004 4.047 -2.124", "Ta 3.818 1.368 -2.136", "Ta -3.828 -1.339 -2.138", "Ta -3.820 2.713 0.201", "Ta -4.243 0.017 2.649", "Ta -3.348 -2.688 2.688", "Ta 3.338 2.712 2.692", "Ta 0.490 -1.331 4.969", "Ta -0.496 1.355 4.968", "Ta 0.934 -2.674 -4.456"], "at_the_reference": ["Be 0.000 0.000 0.000", "Ta 0.939 1.325 -2.285", "Ta 2.803 -0.009 -0.003", "Ta -0.939 -1.325 2.285", "Ta -2.803 0.009 0.003", "Ta 0.938 1.324 2.288", "Ta -0.938 -1.324 -2.288", "Ta -0.943 2.646 0.001", "Ta 0.943 -2.646 -0.001", "Ta -1.917 1.358 -2.345", "Ta 1.917 -1.358 2.345", "Ta -1.918 1.359 2.345", "Ta 1.918 -1.359 -2.345", "Ta 1.918 2.711 0.000", "Ta -1.918 -2.711 0.000", "Ta 0.000 0.001 -4.656", "Ta 0.000 -0.001 4.656", "Ta 3.810 1.341 2.321", "Ta -3.810 -1.341 -2.321", "Ta -0.006 4.041 -2.320", "Ta 0.006 -4.041 2.320", "Ta -0.005 4.042 2.321", "Ta 3.811 1.343 -2.322", "Ta -3.811 -1.343 2.322", "Ta 0.005 -4.042 -2.321", "Ta 3.816 -2.699 0.000"]}, "run_times": ["r²SCAN relaxation of the perfect crystal, in the DFT code (1 atoms): 18 s on 8 vCPUs (AMD EPYC).", "r²SCAN single points of the perfect crystal, in the DFT code (9 atoms): 131 s on 8 vCPUs (AMD EPYC).", "r²SCAN relaxations and single points along a slip, in the DFT code (9 atoms): 742 s on 16 vCPUs (AMD EPYC).", "a search of a guest's sites and forms on the learned potential PET-MAD (108 atoms): 37 s on 16 vCPUs (Intel Xeon).", "r²SCAN runs of the wide cell without a guest, in the DFT code, 2 runs (108 atoms): 739 to 974 s each on 16 vCPUs (AMD EPYC, Intel Xeon).", "r²SCAN relaxation and single point of a guest at one site, in the DFT code, 5 runs (108 atoms): 2,779 to 4,671 s each on 16 vCPUs (AMD EPYC, Intel Xeon, Intel Xeon 6975P-C).", "PBEsol search for the perfect crystal's volume, in the DFT code (1 atoms): 7 s on 8 vCPUs (AMD EPYC).", "PBEsol single points on r²SCAN's structures, in the DFT code, 3 runs (108 atoms): 834 to 1,232 s each on 16 vCPUs (AMD EPYC).", "RPBE search for the perfect crystal's volume, in the DFT code (1 atoms): 6 s on 8 vCPUs (AMD EPYC).", "RPBE single points on r²SCAN's structures, in the DFT code, 3 runs (108 atoms): 898 to 1,482 s each on 16 vCPUs (AMD EPYC, AMD EPYC 9755, Intel Xeon 6975P-C)."]}